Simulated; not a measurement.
{"series": "Wet etching by F⁻, with 2 further water molecules: Si–OSiH₃, with OH or CH₃ on the centre", "what_changes": "the number of CH₃ groups on the centre", "about": "These values are gathered from the members' own records, and the series may have further members that aren't given here. A pair of members is compared in the methods that have both. The methods disagree on it if two put it in opposite orders, each by more than any stated margin, and it's otherwise too close to tell if one is within that margin. Signs are counted likewise. A percentage is null where the mean size is within the margin. Agreement between methods doesn't show that they're right.", "quantities": [{"quantity": "the free-energy barrier at 25 °C, in kJ/mol, as the largest rise from the separate reactants, their complex or an intermediate", "methods_and_checks": ["Each cluster is a free molecule, whose name gives the bond that breaks after a dash, or as atoms 1 and 2 of its SMILES, and one step's rate isn't a film's etch rate. The functionals' values are def2-TZVPD single points by PySCF 2.15.1, in SMD water unless another continuum is named, on B3LYP-D4's structures, which a learned potential proposed, and with B3LYP-D4's vibrations. Any CCSD(T) is Psi4 1.11's DLPNO, with MP2's correction to the basis limit and ωB97M-V's solvation. The separate reactants are the cluster alone, and the etchant with its waters, each at 1 mol/L but for water, which is pure. Every method's barrier is along the path whose top is the lowest found by ωB97M-V, though it may start from a minimum beside that path, and every method's highest free energy is on that same path, which needn't be the lowest by the other methods. These calculations missed their check against measurements. ωB97M-V's barriers are 13 kJ/mol (17%) off on average for molecules in water, and order 49 of 53 clearly different pairs rightly, but its differences are about as far off as the measured ones are large. Against films' etch rates it's 27 kJ/mol (30%) off for Si, Ge and their compounds, and 44 (54%) too low for metals' oxides. It orders only 24 of 35 clear pairs of films rightly, and wrongly makes nitride faster than silica in dilute HF, and Ge slower than Si in H₂O₂."], "members": [{"member": "Si(OH)₃–OSiH₃", "note": "Associative.", "ωB97M-V": 44.5, "PBE0-D3(BJ)": 51.3, "r²SCAN-D4": 45.9, "LC-ωPBE-D3(BJ)": 51.3, "CCSD(T)": 42.9, "ωB97M-V in C-PCM": 49.3}, {"member": "Si(CH₃)(OH)₂–OSiH₃", "note": "Associative.", "ωB97M-V": 47.7, "PBE0-D3(BJ)": 52.1, "r²SCAN-D4": 45.4, "LC-ωPBE-D3(BJ)": 57.7, "CCSD(T)": 48.5, "ωB97M-V in C-PCM": 47.8}], "agreement": {"margin": 4.0, "all methods": {"on_each_member's_sign": {"agree": 2, "disagree": 0}, "on_each_pair's_order": {"agree": 0, "disagree": 0, "too_close_to_tell": 1}}, "PBE0-D3(BJ) against ωB97M-V": {"on_each_member's_sign": {"agree": 2, "disagree": 0}, "on_each_pair's_order": {"agree": 0, "disagree": 0, "too_close_to_tell": 1}, "mean_difference": 5.6, "mean_absolute_difference_as_percent_of_the_mean_size": 12.1, "mean_absolute_difference_in_changes_between_members_as_percent_of_their_mean_size": null}, "r²SCAN-D4 against ωB97M-V": {"on_each_member's_sign": {"agree": 2, "disagree": 0}, "on_each_pair's_order": {"agree": 0, "disagree": 0, "too_close_to_tell": 1}, "mean_difference": -0.45, "mean_absolute_difference_as_percent_of_the_mean_size": 4.0, "mean_absolute_difference_in_changes_between_members_as_percent_of_their_mean_size": null}, "LC-ωPBE-D3(BJ) against ωB97M-V": {"on_each_member's_sign": {"agree": 2, "disagree": 0}, "on_each_pair's_order": {"agree": 0, "disagree": 0, "too_close_to_tell": 1}, "mean_difference": 8.4, "mean_absolute_difference_as_percent_of_the_mean_size": 18.2, "mean_absolute_difference_in_changes_between_members_as_percent_of_their_mean_size": null}, "CCSD(T) against ωB97M-V": {"on_each_member's_sign": {"agree": 2, "disagree": 0}, "on_each_pair's_order": {"agree": 0, "disagree": 0, "too_close_to_tell": 1}, "mean_difference": -0.4, "mean_absolute_difference_as_percent_of_the_mean_size": 2.6, "mean_absolute_difference_in_changes_between_members_as_percent_of_their_mean_size": null}, "ωB97M-V in C-PCM against ωB97M-V": {"on_each_member's_sign": {"agree": 2, "disagree": 0}, "on_each_pair's_order": {"agree": 0, "disagree": 0, "too_close_to_tell": 1}, "mean_difference": 2.45, "mean_absolute_difference_as_percent_of_the_mean_size": 5.3, "mean_absolute_difference_in_changes_between_members_as_percent_of_their_mean_size": null}}}, {"quantity": "the path's highest free energy above the separate reactants at 25 °C, in kJ/mol", "methods_and_checks": ["Each cluster is a free molecule, whose name gives the bond that breaks after a dash, or as atoms 1 and 2 of its SMILES, and one step's rate isn't a film's etch rate. The functionals' values are def2-TZVPD single points by PySCF 2.15.1, in SMD water unless another continuum is named, on B3LYP-D4's structures, which a learned potential proposed, and with B3LYP-D4's vibrations. Any CCSD(T) is Psi4 1.11's DLPNO, with MP2's correction to the basis limit and ωB97M-V's solvation. The separate reactants are the cluster alone, and the etchant with its waters, each at 1 mol/L but for water, which is pure. Every method's barrier is along the path whose top is the lowest found by ωB97M-V, though it may start from a minimum beside that path, and every method's highest free energy is on that same path, which needn't be the lowest by the other methods. These calculations missed their check against measurements. ωB97M-V's barriers are 13 kJ/mol (17%) off on average for molecules in water, and order 49 of 53 clearly different pairs rightly, but its differences are about as far off as the measured ones are large. Against films' etch rates it's 27 kJ/mol (30%) off for Si, Ge and their compounds, and 44 (54%) too low for metals' oxides. It orders only 24 of 35 clear pairs of films rightly, and wrongly makes nitride faster than silica in dilute HF, and Ge slower than Si in H₂O₂."], "members": [{"member": "Si(OH)₃–OSiH₃", "ωB97M-V": 41.1, "PBE0-D3(BJ)": 44.1, "r²SCAN-D4": 32.8, "LC-ωPBE-D3(BJ)": 51.3, "CCSD(T)": 41.6, "ωB97M-V in C-PCM": 40.3}, {"member": "Si(CH₃)(OH)₂–OSiH₃", "ωB97M-V": 47.7, "PBE0-D3(BJ)": 52.1, "r²SCAN-D4": 41.7, "LC-ωPBE-D3(BJ)": 57.7, "CCSD(T)": 48.5, "ωB97M-V in C-PCM": 47.8}], "agreement": {"margin": 4.0, "all methods": {"on_each_member's_sign": {"agree": 2, "disagree": 0}, "on_each_pair's_order": {"agree": 1, "disagree": 0}}, "PBE0-D3(BJ) against ωB97M-V": {"on_each_member's_sign": {"agree": 2, "disagree": 0}, "on_each_pair's_order": {"agree": 1, "disagree": 0}, "mean_difference": 3.7, "mean_absolute_difference_as_percent_of_the_mean_size": 8.3, "mean_absolute_difference_in_changes_between_members_as_percent_of_their_mean_size": 21.2}, "r²SCAN-D4 against ωB97M-V": {"on_each_member's_sign": {"agree": 2, "disagree": 0}, "on_each_pair's_order": {"agree": 1, "disagree": 0}, "mean_difference": -7.15, "mean_absolute_difference_as_percent_of_the_mean_size": 16.1, "mean_absolute_difference_in_changes_between_members_as_percent_of_their_mean_size": 34.8}, "LC-ωPBE-D3(BJ) against ωB97M-V": {"on_each_member's_sign": {"agree": 2, "disagree": 0}, "on_each_pair's_order": {"agree": 1, "disagree": 0}, "mean_difference": 10.1, "mean_absolute_difference_as_percent_of_the_mean_size": 22.7, "mean_absolute_difference_in_changes_between_members_as_percent_of_their_mean_size": 3.0}, "CCSD(T) against ωB97M-V": {"on_each_member's_sign": {"agree": 2, "disagree": 0}, "on_each_pair's_order": {"agree": 1, "disagree": 0}, "mean_difference": 0.65, "mean_absolute_difference_as_percent_of_the_mean_size": 1.5, "mean_absolute_difference_in_changes_between_members_as_percent_of_their_mean_size": 4.5}, "ωB97M-V in C-PCM against ωB97M-V": {"on_each_member's_sign": {"agree": 2, "disagree": 0}, "on_each_pair's_order": {"agree": 1, "disagree": 0}, "mean_difference": -0.35, "mean_absolute_difference_as_percent_of_the_mean_size": 1.0, "mean_absolute_difference_in_changes_between_members_as_percent_of_their_mean_size": 13.6}}}]}